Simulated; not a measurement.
{"subject": "Segregation of Ti to the Σ27 (115)[1-10] symmetric tilt boundary of Cu (fcc)", "series": ["Guests at the Σ27 (115)[1-10] symmetric tilt boundary of Cu (fcc), in which the guest changes", "Ti at the grain boundaries of Cu (fcc), in which the boundary changes", "Ti at the Σ27 (115)[1-10] symmetric tilt boundary of fcc metals, in which the host changes"], "method": "Plane-wave PAW r²SCAN, at a cutoff of 450 eV, with no spin–orbit coupling, zero-point energy or entropy. The periodic cell has 216 sites and one guest for every 1.00 nm² of the boundary, 7.6 Å from its images. Its size is fixed, and its second boundary, whose atoms are held, is 12.5 Å away. The learned potential PET-MAD proposed forms at the boundary from 25 starts. r²SCAN relaxed 7 of those forms, mostly the likeliest to be lowest. The perfect crystal, in a cell of 108 sites, was searched likewise. The starts had the guest both on sites and in holes, and an atom that it replaces goes to the perfect crystal. A guest beside a vacancy wasn't tried, and a large one may lie lower there. Relaxations ran to 0.015 eV/Å, looser than the program's default, on 3 k-points with a Gaussian smearing of 0.25 eV. Each energy is a single point on 24 k-points, at a smearing of 0.15 eV, with a search for lower electronic states, extrapolated to no smearing. In those the program solves a few k-points and interpolates to the rest, which isn't its default, and the search's trials take a coarser mesh. The other cells' meshes are about as dense. The other methods are such single points on r²SCAN's lowest structures, scaled to their own volume of Cu: PBEsol (360 eV, lengths × 0.9964) and RPBE (360 eV, lengths × 1.0269). Neighbours are an element's atoms up to 1.25 times as far as its nearest. A segregation energy is a form's energy less that of the guest's lowest form in the perfect crystal, so a negative one means that the boundary binds it. Whether the guest would dissolve or precipitate isn't tested.", "known_errors": "In our tests on 14 cases in metals, twice the area moved the lowest segregation energy by 0.04 eV on average (6% of the mean size, and at most 0.20 eV), and the change in the work of separation by 0.05 eV on average (5% of the mean size, and at most 0.39 eV). Harder searches on other potentials found a form over 0.05 eV lower, in the bulk or at the boundary, in none of 40 random cases, and on the faces in 1 of 40.", "lab_check": "This sort missed its lab check, of segregation energies in metals. Differences between guests' enthalpies in one metal were off by 0.43 eV, or 139% of their measured size. The median of three of our higher-energy boundaries stood for a polycrystal. Ours is the lowest site's energy at 0 K, while a measurement is made hot, and averages over many sites.", "clean_boundary": {"method": "r²SCAN", "crystal": "fcc", "sigma": 27, "disorientation_deg": 31.59, "energy_J_m2": 0.767, "excess_volume_A": 0.1, "work_of_separation_J_m2": 3.08, "roomiest_hole_radius_A": 1.9, "roomiest_hole_radius_in_the_bulk_A": 1.79, "repeat_in_coincidence_cells": 2, "found_by": "A search of 4,129 trials on interatomic potentials, ranked by the learned PET-MAD, varied the grains' slide, the boundary's number of atoms and its repeat, at the crystal's composition. r²SCAN relaxed the lowest candidates, and this is the lowest of those that ended soundly, or the simplest that ties with it. Another form lies within 3% of its energy."}, "in_the_perfect_crystal": [{"form": "in place of Cu", "r²SCAN": {"site_without_the_guest": {"neighbours": "12 Cu at a mean 2.53 Å", "Voronoi_volume_A3": 11.4}, "guest_to_neighbours_A": {"Cu": [2.57, 2.57, 2.57, 2.57, 2.57, 2.57, 2.57, 2.57, 2.57, 2.57, 2.57, 2.57]}, "guest_Voronoi_volume_A3": 12.0, "largest_move_of_the_host_A": 0.04, "guest_Bader_charge_e": 1.39}}], "at_the_boundary": [{"form": "in place of Cu, 3.0 Å from the plane (the roomiest site)", "such_places_per_nm2": 6.02, "r²SCAN": {"site_without_the_guest": {"neighbours": "13 Cu at a mean 2.64 Å", "Voronoi_volume_A3": 12.6}, "guest_to_neighbours_A": {"Cu": [2.55, 2.55, 2.65, 2.65, 2.66, 2.69, 2.69, 2.7, 2.7, 2.71, 2.71, 2.74, 2.82]}, "guest_Voronoi_volume_A3": 13.2, "largest_move_of_the_host_A": 0.11, "guest_Bader_charge_e": 1.41, "segregation_energy_eV": -0.41}}, {"form": "in place of Cu, 1.0 Å from the plane", "such_places_per_nm2": 6.02, "r²SCAN": {"site_without_the_guest": {"neighbours": "12 Cu at a mean 2.57 Å", "Voronoi_volume_A3": 12.0}, "guest_to_neighbours_A": {"Cu": [2.55, 2.55, 2.56, 2.58, 2.58, 2.6, 2.6, 2.65, 2.68, 2.69, 2.74, 2.74]}, "guest_Voronoi_volume_A3": 12.8, "largest_move_of_the_host_A": 0.14, "guest_Bader_charge_e": 1.4, "segregation_energy_eV": -0.21}}, {"form": "in place of Cu, 2.0 Å from the plane", "such_places_per_nm2": 6.02, "r²SCAN": {"site_without_the_guest": {"neighbours": "12 Cu at a mean 2.56 Å", "Voronoi_volume_A3": 11.7}, "guest_to_neighbours_A": {"Cu": [2.5, 2.5, 2.55, 2.55, 2.56, 2.59, 2.59, 2.63, 2.63, 2.67, 2.67, 2.85]}, "guest_Voronoi_volume_A3": 12.4, "largest_move_of_the_host_A": 0.11, "guest_Bader_charge_e": 1.38, "segregation_energy_eV": -0.08}}, {"form": "in place of Cu, 2.6 Å from the plane", "such_places_per_nm2": 6.02, "r²SCAN": {"site_without_the_guest": {"neighbours": "12 Cu at a mean 2.54 Å", "Voronoi_volume_A3": 11.5}, "guest_to_neighbours_A": {"Cu": [2.55, 2.55, 2.55, 2.55, 2.56, 2.57, 2.57, 2.6, 2.6, 2.61, 2.61, 2.65]}, "guest_Voronoi_volume_A3": 12.2, "largest_move_of_the_host_A": 0.08, "guest_Bader_charge_e": 1.38, "segregation_energy_eV": 0.0}}, {"form": "in place of Cu, 0.3 Å from the plane", "such_places_per_nm2": 6.02, "r²SCAN": {"site_without_the_guest": {"neighbours": "12 Cu at a mean 2.55 Å", "Voronoi_volume_A3": 11.5}, "guest_to_neighbours_A": {"Cu": [2.51, 2.51, 2.54, 2.54, 2.56, 2.57, 2.59, 2.59, 2.6, 2.6, 2.68, 2.85, 3.12]}, "guest_Voronoi_volume_A3": 12.2, "largest_move_of_the_host_A": 0.11, "guest_Bader_charge_e": 1.38, "segregation_energy_eV": 0.02}}, {"form": "in place of Cu, 1.0 Å from the plane", "such_places_per_nm2": 6.02, "r²SCAN": {"site_without_the_guest": {"neighbours": "12 Cu at a mean 2.53 Å", "Voronoi_volume_A3": 11.4}, "guest_to_neighbours_A": {"Cu": [2.46, 2.46, 2.54, 2.54, 2.55, 2.56, 2.56, 2.56, 2.63, 2.63, 2.77, 2.77, 3.04]}, "guest_Voronoi_volume_A3": 12.1, "largest_move_of_the_host_A": 0.14, "guest_Bader_charge_e": 1.38, "segregation_energy_eV": 0.1}}, {"form": "in place of Cu, 2.3 Å from the plane (the tightest site)", "such_places_per_nm2": 6.02, "r²SCAN": {"site_without_the_guest": {"neighbours": "12 Cu at a mean 2.50 Å", "Voronoi_volume_A3": 11.0}, "guest_to_neighbours_A": {"Cu": [2.48, 2.49, 2.53, 2.53, 2.55, 2.55, 2.55, 2.55, 2.57, 2.57, 2.58, 2.62]}, "guest_Voronoi_volume_A3": 11.7, "largest_move_of_the_host_A": 0.15, "guest_Bader_charge_e": 1.37, "segregation_energy_eV": 0.29}}], "lowest_form": {"segregation_energy_eV": {"r²SCAN": -0.41, "PBEsol": -0.4, "RPBE": -0.31}, "agreement": "The methods agree on the sign. In r²SCAN, PBEsol and RPBE the boundary binds the guest. They span 0.10 eV, or 24% of the largest."}, "cohesion": {"method": "The cell is parted at the weakest cut that was found for the clean boundary (others may be as weak) by 13 Å of vacuum, with a dipole correction, and relaxed. The change in the work of separation is the guest's energy on the faces less that in its lowest form at the boundary (Rice and Wang's measure), so a positive one strengthens it and a negative one embrittles it. This is ideal brittle parting, with no plasticity, and it matters only as far as the guest gathers there. r²SCAN relaxed 4 of the potential's forms on the faces.", "lab_check": "This sort passed its lab check, of the sign of a guest's effect on cohesion in metals. Most of those measurements are loose, and the size of the change is unchecked.", "with_the_guest_in_its_lowest_form_on_or_just_under_either_face": {"form": "in place of Cu, 2.4 Å beneath the outermost plane of a face", "r²SCAN": {"site_without_the_guest": {"neighbours": "12 Cu at a mean 2.53 Å", "Voronoi_volume_A3": 11.4}, "guest_to_neighbours_A": {"Cu": [2.46, 2.46, 2.54, 2.54, 2.58, 2.59, 2.59, 2.59, 2.6, 2.6, 2.63, 2.69]}, "guest_Voronoi_volume_A3": 12.0, "largest_move_of_the_host_A": 0.12, "guest_Bader_charge_e": 1.38, "change_in_work_function_eV": -0.05, "segregation_energy_eV": -0.16}, "change_in_work_of_separation_eV_per_guest": {"r²SCAN": 0.25, "PBEsol": 0.23, "RPBE": 0.15}, "at_this_coverage": {"r²SCAN": {"J_m2": 0.04, "percent_of_the_clean_work": 1.3}}, "agreement": "The methods agree on the sign. In r²SCAN, PBEsol and RPBE it raises the work of separation of the boundary. They span 0.10 eV, or 40% of the largest."}, "with_the_guest_left_where_that_cut_finds_it": "That cut misses the guest, which stays 3.0 Å under a face."}, "structure": {"about": "The lowest form at the boundary, relaxed in r²SCAN, in Å, from the guest outwards. The boundary is normal to z.", "cell": [[7.585, 0.0, 0.0], [0.0, 13.138, 0.0], [0.0, 0.0, 24.966]], "atoms": "Ti 0.00 0.00 0.00; Cu 2.55 -0.01 -0.01; Cu -2.55 -0.01 -0.01; Cu 1.27 -2.10 1.01; Cu -1.28 -2.10 1.00; Cu -0.01 2.64 0.33; Cu 1.27 1.26 2.01; Cu -1.28 1.26 2.01; Cu 1.27 -0.66 -2.29; Cu -1.28 -0.66 -2.29; Cu 1.27 1.72 -1.65; Cu -1.27 1.72 -1.66; Cu -0.01 -2.47 -1.18; Cu -0.01 -0.82 2.70; Cu 2.52 2.59 0.32; Cu -2.53 2.59 0.32; Cu 2.52 -2.44 -1.16; Cu -2.53 -2.44 -1.17; Cu 2.51 -0.82 2.68; Cu -2.53 -0.82 2.68; Cu 0.00 1.02 -3.71; Cu 3.78 -2.07 0.99; Cu 3.79 1.24 1.98; Cu -3.79 1.70 -1.65; Cu 3.79 -0.66 -2.28; Cu 1.25 -4.31 -0.10; Cu -1.28 -4.31 -0.10; Cu 1.25 4.16 -1.29; Cu -1.27 4.16 -1.29; Cu 1.25 3.78 2.25; Cu -0.01 -4.08 2.05; Cu -1.28 3.77 2.25; Cu 0.00 -1.40 -4.36; Cu 1.25 0.53 4.38; Cu -1.27 0.52 4.38; Cu -2.53 1.02 -3.71; Cu 2.53 1.02 -3.71; Cu 1.26 -3.16 -3.27; Cu -1.27 -3.16 -3.27; Cu 0.00 3.41 -3.29; Cu -0.01 2.62 3.96; Cu 1.25 -2.81 3.67; Cu -1.28 -2.80 3.67; Cu -0.02 5.11 0.66; Cu 2.52 -4.08 2.06; Cu -2.55 -4.08 2.06; Cu -2.53 -1.40 -4.37; Cu 2.54 -1.40 -4.37; Cu 2.52 2.63 3.96; Cu 2.53 3.41 -3.30; Cu -2.54 3.41 -3.29; Cu -2.55 2.62 3.96; Cu -0.01 -4.93 -2.19; Cu -0.02 -1.44 5.25; Cu 2.51 5.09 0.66; Cu 3.78 -4.29 -0.10; Cu -2.54 5.09 0.66; Cu 3.78 4.14 -1.29; Cu 3.78 3.75 2.24; Cu 3.78 0.53 4.36; Cu -1.25 0.25 -5.70; Cu 1.27 0.25 -5.70; Cu 3.79 -3.15 -3.25; Cu 2.52 -4.92 -2.19; Cu -2.54 -4.92 -2.19; Cu 3.78 -2.79 3.66; Cu 2.51 -1.43 5.24; Cu -2.55 -1.43 5.24; Cu -1.26 2.66 -5.29; Cu 1.27 2.66 -5.29; Cu 1.26 -6.13 1.58; Cu -1.28 -6.13 1.58; Cu -0.01 5.79 -2.86; Cu -0.01 5.70 3.27; Cu 0.00 -3.88 -5.35; Cu 1.25 2.32 6.08; Cu -1.28 2.32 6.08; Cu 1.25 6.56 -0.86; Cu -1.28 6.56 -0.86; Cu 1.26 -5.38 3.99; Cu -1.27 -5.38 3.99; Cu -0.01 -3.93 5.60; Cu -3.78 0.25 -5.71; Cu -1.26 -2.04 -6.43; Cu 1.27 -2.04 -6.43; Cu 1.24 0.02 6.78; Cu -1.28 0.02 6.79; Cu 2.52 5.80 -2.86; Cu -2.54 5.80 -2.86; Cu 1.25 4.59 5.05; Cu -1.27 4.59 5.05; Cu 2.52 5.69 3.27; Cu -3.79 2.66 -5.29; Cu -2.54 5.69 3.27; Cu 2.53 -3.87 -5.34; Cu -2.53 -3.87 -5.34; Cu -1.27 5.10 -4.92; Cu 1.26 5.10 -4.92; Cu 1.26 -5.67 -4.28; Cu -1.27 -5.67 -4.28; Cu 2.52 -3.93 5.59; Cu -2.54 -3.93 5.59; Cu 3.78 -6.14 1.58; Cu 0.01 1.71 -7.23; Cu 3.78 2.32 6.08; Cu 3.78 6.56 -0.86; Cu 1.26 -2.39 7.20; Cu -1.28 -2.39 7.20; Cu 3.79 -5.39 4.00; Cu -3.79 -2.05 -6.45; Cu 3.77 0.02 6.78; Cu 3.78 4.60 5.06; Cu -2.52 1.71 -7.23; Cu 2.54 1.71 -7.24; Cu 3.79 5.11 -4.93; Cu 3.79 -5.67 -4.27; Cu 0.00 4.21 -6.89; Cu -1.26 -0.22 -8.12; Cu 1.27 -0.22 -8.12; Cu -0.01 4.14 7.18; Cu -0.01 1.65 8.14; Cu -2.52 4.21 -6.89; Cu 2.53 4.21 -6.89; Cu 3.78 -2.39 7.19; Cu 2.52 4.14 7.18; Cu -2.53 4.14 7.18; Cu 2.52 1.65 8.15; Cu -2.54 1.65 8.15; Cu -1.26 -4.30 -7.48; Cu 1.27 -4.30 -7.49; Cu -0.01 -0.76 8.78; Cu -0.01 -6.51 6.00; Cu 0.01 -2.30 -8.56; Cu -3.79 -0.22 -8.12; Cu 1.26 -4.82 7.57; Cu -1.27 -4.82 7.57; Cu 0.00 -6.33 -6.51; Cu 2.52 -0.76 8.78; Cu -2.54 -0.76 8.78; Cu 2.52 -6.51 6.00; Cu -2.53 -6.51 6.00; Cu -2.52 -2.30 -8.56; Cu 2.53 -2.30 -8.56; Cu -1.26 3.07 -8.80; Cu 1.27 3.07 -8.80; Cu -3.79 -4.30 -7.48; Cu -2.53 -6.33 -6.51; Cu 2.53 -6.33 -6.51; Cu 0.00 -3.14 9.20; Cu 3.79 -4.82 7.57; Cu 0.01 1.12 -9.80; Cu 1.26 3.41 9.23; Cu -1.27 3.41 9.23; Cu 2.53 -3.14 9.21; Cu -2.53 -3.14 9.21; Cu -3.79 3.07 -8.80; Cu -2.52 1.12 -9.80; Cu 2.53 1.12 -9.80; Cu -1.26 5.96 8.21; Cu 1.26 5.96 8.21; Cu -1.26 5.62 -8.52; Cu 1.27 5.62 -8.52; Cu 1.26 0.89 10.22; Cu -1.27 0.89 10.22; Cu 3.79 3.41 9.23; Cu -1.26 -0.95 -10.53; Cu 1.27 -0.95 -10.53; Cu 0.01 -5.45 -9.24; Cu -3.79 5.96 8.21; Cu -3.79 5.62 -8.52; Cu -1.26 -3.50 -10.24; Cu 1.27 -3.50 -10.24; Cu 3.79 0.89 10.22; Cu 1.26 -1.46 10.85; Cu -1.27 -1.46 10.85; Cu -2.52 -5.45 -9.24; Cu 2.53 -5.45 -9.24; Cu 0.01 -5.52 9.64; Cu -3.79 -0.95 -10.53; Cu 0.01 4.27 -10.48; Cu -2.52 -5.52 9.64; Cu 2.53 -5.52 9.64; Cu -3.79 -3.50 -10.24; Cu 0.01 5.19 10.28; Cu 3.79 -1.46 10.85; Cu -2.52 4.27 -10.48; Cu 2.53 4.27 -10.48; Cu 0.00 2.70 11.29; Cu -2.52 5.19 10.28; Cu 2.53 5.19 10.28; Cu -1.26 2.28 -11.55; Cu 1.27 2.28 -11.55; Cu -2.53 2.70 11.29; Cu 2.53 2.70 11.29; Cu -1.26 -3.90 11.21; Cu 1.27 -3.90 11.21; Cu -3.79 2.28 -11.55; Cu 0.00 -2.36 -12.15; Cu 0.00 0.23 12.45; Cu -3.79 -3.90 11.21; Cu -2.52 -2.36 -12.15; Cu 2.53 -2.35 -12.15; Cu -1.26 6.35 -10.92; Cu 1.27 6.35 -10.92; Cu 2.53 0.23 12.45; Cu -2.53 0.23 12.45; Cu 0.01 -4.85 -11.81; Cu -2.52 -4.85 -11.81; Cu 2.54 -4.85 -11.81; Cu -3.79 6.35 -10.92; Cu -1.26 4.53 12.36; Cu 1.27 4.53 12.36; Cu -1.25 -6.31 11.63; Cu 1.28 -6.31 11.63; Cu -3.79 4.53 12.36; Cu -3.78 -6.31 11.63"}, "run_times": ["relaxations with the learned potential PET-MAD, which propose the guest's sites, 3 runs (108 to 216 atoms): 96 to 346 s each on 16 vCPUs (AMD EPYC, Intel Xeon).", "r²SCAN relaxation, 4 runs (108 to 109 atoms): 95 to 452 s each on 8 vCPUs (AMD EPYC).", "r²SCAN single point, with a search for lower electronic states, in the DFT code, 2 runs (108 atoms): 354 to 633 s each on 16 vCPUs (AMD EPYC).", "PBEsol stresses of the perfect crystal, for its lattice, in the DFT code (1 atoms): 4 s on 16 vCPUs (AMD EPYC).", "PBEsol single point, with a search for lower electronic states, in the DFT code, 2 runs (108 atoms): 319 to 601 s each on 8 vCPUs (AMD EPYC).", "RPBE stresses of the perfect crystal, for its lattice, in the DFT code (1 atoms): 5 s on 16 vCPUs (AMD EPYC).", "RPBE single point, with a search for lower electronic states, in the DFT code, 2 runs (108 atoms): 466 to 1,300 s each on 8 vCPUs (AMD EPYC).", "r²SCAN relaxation, 10 runs (216 atoms): 172 to 1,267 s each on 16 vCPUs (AMD EPYC, Intel Xeon).", "r²SCAN single point, with a search for lower electronic states, in the DFT code, 11 runs (216 atoms): 46 to 63 s each on one H100.", "PBEsol single point, with a search for lower electronic states, in the DFT code, 4 runs (216 atoms): 34 to 43 s each on one H100.", "PBEsol single point, with a search for lower electronic states, in the DFT code (216 atoms): 695 s on 16 vCPUs (AMD EPYC).", "RPBE single point, with a search for lower electronic states, in the DFT code, 4 runs (216 atoms): 41 to 46 s each on one H100.", "RPBE single point, with a search for lower electronic states, in the DFT code (216 atoms): 2,165 s on 16 vCPUs (Intel Xeon).", "r²SCAN relaxation, 5 runs (216 atoms): 14 to 34 s each on one H100.", "r²SCAN single point, with a search for lower electronic states, in the DFT code (216 atoms): 1,281 s on 32 vCPUs (AMD EPYC)."]}